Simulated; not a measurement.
{"formula": "RaSrCe2O6", "space_group": "P2_1/m", "property": "Bader charges", "method": {"name": "r²SCAN, with Bader's analysis of the density", "program": "our DFT code", "known_error": "In our tests on over 100 crystals, our DFT code's and VASP's mean charges of an element differed by 0.01 e in the median, and by about 0.3 e at most, in perchlorates, where our DFT code's match a calculation with all the electrons."}, "notes": ["A Bader charge is not an oxidation state: in a salt it's usually smaller, and in an alloy it also counts how the atoms share the space.", "Our own script averages the atoms' charges, and gives any maximum of the density on a bond between two like atoms of a non-metal or metalloid to those atoms.", "The values leave out spin–orbit coupling.", "The remaining notes are on the crystal's structure and ground state.", "Nearly all the compounds of Ra from which the hull is built are copies of like elements' compounds, so a missing competing phase is likelier than usual.", "The gap in r²SCAN is typically 20 to 30% too narrow, by our tests.", "With spin–orbit coupling a gap in r²SCAN is usually too narrow, so it needn't be nearer the real one than the gap without."], "structure": {"cell": {"a": 6.189, "b": 8.8, "c": 6.215, "beta": 89.96}, "sites": [["Ra", "2e", 0.0062, 0.25, 0.5225], ["Sr", "2e", 0.4991, 0.25, 0.0293], ["Ce", "2a", 0, 0, 0], ["Ce", "2d", 0.5, 0, 0.5], ["O", "2e", 0.5588, 0.25, 0.4421], ["O", "2e", 0.9102, 0.25, 1.01], ["O", "4f", 0.2104, 0.024, 0.2895], ["O", "4f", 0.2955, 0.0535, 0.7959]], "relaxed_in": "r²SCAN", "starting_structure": "a guess, made by putting other elements into another crystal's structure, with its cell estimated from like compounds, by learned potentials and a fit to DFT's volumes"}, "values": {"mean_charges_e": {"Ra": 1.6, "Sr": 1.63, "Ce": 2.32, "O": -1.31}, "mean_basin_volumes_Å3": {"Ra": 26.3, "Sr": 18.4, "Ce": 15.5, "O": 15.6}}, "ground_state": {"method": "r²SCAN", "program": "our DFT code", "energy_above_hull_meV_per_atom": 34, "magnetic_order": "none"}, "run_times": {"this_property": ["Our DFT code, r²SCAN single point with Bader charges (20 atoms, 108 k-points): 44 s on 16 vCPUs (Intel Xeon)."]}}